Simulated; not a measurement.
{"series": "Covers on the 1.07 nm (111) film of NiAl (CsCl type) with both faces ending in Al", "what_changes": "the element on its upper face, at 7.1 atoms per nm²", "about": "These values are gathered from the members' own records, and the series may have further members that aren't given here. A pair of members is compared in the methods that have both. The methods disagree on it if two put it in opposite orders, each by more than any stated margin, and it's otherwise too close to tell if one is within that margin. Signs are counted likewise. A percentage is null where the mean size is within the margin. Agreement between methods doesn't show that they're right.", "quantities": [{"quantity": "the change in the ballistic conductance along [10-1], in % of the bare film's", "methods_and_checks": [{"for": ["Cl", "F", "N"], "about": "Plane-wave DFT in VASP, for perfect, free-standing cuts through the crystal, relaxed in r²SCAN, and scaled to each other method's lattice. The cover has one atom in each repeat of the bare film, or 7.1 per nm². It's perfectly ordered, so it changes the bands but scatters nothing. Its atoms lie 4.0 Å apart, in rows that are 3.5 Å apart and run at 60° to [10-1] and 30° to [1-21]. Sizes are nominal. The ballistic conductance counts the open channels at 300 K, and isn't a resistivity. It hasn't been checked against measurements."}, {"for": ["H", "O"], "about": "Plane-wave DFT in VASP, for perfect, free-standing cuts through the crystal, relaxed in r²SCAN, and scaled to each other method's lattice. The cover has one atom in each repeat of the bare film, or 7.1 per nm². It's perfectly ordered, so it changes the bands but scatters nothing. Its atoms lie 4.0 Å apart, in rows that are 3.5 Å apart and run at 0° to [10-1] and 90° to [1-21]. Sizes are nominal. The ballistic conductance counts the open channels at 300 K, and isn't a resistivity. It hasn't been checked against measurements."}], "members": [{"member": "Cl", "r²SCAN": -7.0, "PBEsol": -3.0, "RPBE": -1.0}, {"member": "F", "r²SCAN": -10.0, "PBEsol": -6.0, "RPBE": -3.0}, {"member": "H", "r²SCAN": 6.0, "PBEsol": 7.0, "RPBE": 7.0}, {"member": "N", "r²SCAN": -31.0, "PBEsol": -29.0, "RPBE": -29.0}, {"member": "O", "r²SCAN": -22.0, "PBEsol": -22.0, "RPBE": -21.0}], "agreement": {"margin": 3.0, "all methods": {"on_each_member's_sign": {"agree": 3, "disagree": 0, "too_close_to_tell": 2}, "on_each_pair's_order": {"agree": 9, "disagree": 0, "too_close_to_tell": 1}}, "PBEsol against r²SCAN": {"on_each_member's_sign": {"agree": 4, "disagree": 0, "too_close_to_tell": 1}, "on_each_pair's_order": {"agree": 9, "disagree": 0, "too_close_to_tell": 1}, "mean_difference": 2.2, "mean_absolute_difference_as_percent_of_the_mean_size": 14.5, "mean_absolute_difference_in_changes_between_members_as_percent_of_their_mean_size": 12.4}, "RPBE against r²SCAN": {"on_each_member's_sign": {"agree": 3, "disagree": 0, "too_close_to_tell": 2}, "on_each_pair's_order": {"agree": 9, "disagree": 0, "too_close_to_tell": 1}, "mean_difference": 3.4, "mean_absolute_difference_as_percent_of_the_mean_size": 22.4, "mean_absolute_difference_in_changes_between_members_as_percent_of_their_mean_size": 19.1}}}, {"quantity": "the change in the ballistic conductance along [1-21], in % of the bare film's", "methods_and_checks": [{"for": ["Cl", "F", "N"], "about": "Plane-wave DFT in VASP, for perfect, free-standing cuts through the crystal, relaxed in r²SCAN, and scaled to each other method's lattice. The cover has one atom in each repeat of the bare film, or 7.1 per nm². It's perfectly ordered, so it changes the bands but scatters nothing. Its atoms lie 4.0 Å apart, in rows that are 3.5 Å apart and run at 60° to [10-1] and 30° to [1-21]. Sizes are nominal. The ballistic conductance counts the open channels at 300 K, and isn't a resistivity. It hasn't been checked against measurements."}, {"for": ["H", "O"], "about": "Plane-wave DFT in VASP, for perfect, free-standing cuts through the crystal, relaxed in r²SCAN, and scaled to each other method's lattice. The cover has one atom in each repeat of the bare film, or 7.1 per nm². It's perfectly ordered, so it changes the bands but scatters nothing. Its atoms lie 4.0 Å apart, in rows that are 3.5 Å apart and run at 0° to [10-1] and 90° to [1-21]. Sizes are nominal. The ballistic conductance counts the open channels at 300 K, and isn't a resistivity. It hasn't been checked against measurements."}], "members": [{"member": "Cl", "r²SCAN": -7.0, "PBEsol": -3.0, "RPBE": -2.0}, {"member": "F", "r²SCAN": -9.0, "PBEsol": -5.0, "RPBE": -3.0}, {"member": "H", "r²SCAN": 2.0, "PBEsol": 6.0, "RPBE": 7.0}, {"member": "N", "r²SCAN": -15.0, "PBEsol": -12.0, "RPBE": -13.0}, {"member": "O", "r²SCAN": -30.0, "PBEsol": -29.0, "RPBE": -29.0}], "agreement": {"margin": 3.0, "all methods": {"on_each_member's_sign": {"agree": 2, "disagree": 0, "too_close_to_tell": 3}, "on_each_pair's_order": {"agree": 9, "disagree": 0, "too_close_to_tell": 1}}, "PBEsol against r²SCAN": {"on_each_member's_sign": {"agree": 3, "disagree": 0, "too_close_to_tell": 2}, "on_each_pair's_order": {"agree": 9, "disagree": 0, "too_close_to_tell": 1}, "mean_difference": 3.2, "mean_absolute_difference_as_percent_of_the_mean_size": 25.4, "mean_absolute_difference_in_changes_between_members_as_percent_of_their_mean_size": 9.7}, "RPBE against r²SCAN": {"on_each_member's_sign": {"agree": 2, "disagree": 0, "too_close_to_tell": 3}, "on_each_pair's_order": {"agree": 9, "disagree": 0, "too_close_to_tell": 1}, "mean_difference": 3.8, "mean_absolute_difference_as_percent_of_the_mean_size": 30.2, "mean_absolute_difference_in_changes_between_members_as_percent_of_their_mean_size": 18.1}}}]}